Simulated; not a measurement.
{"step": "TiI4* + Si* → TiI3* + SiI*", "face": "TiSi(210)", "method": "r²SCAN+rVV10 single points in two plane-wave PAW programs, our DFT code and VASP 6.6.1 (at 600 eV, mostly on its GW or hard potentials, with real-space projectors and from a rough start in RPBE), on a saddle and the minima on its two sides, as rev-vdW-DF2 made them from a learned potential's path. They share the slab of 64 atoms, the k-mesh and the smearing. Both values are without spin, so that they can be compared. rev-vdW-DF2 found no moment at the saddle, though r²SCAN may have a lower, magnetic state. The minima needn't be the lowest states of the reactants and products, and a star marks what is adsorbed. This tests the programs, and says nothing of the functional's own error.", "bonded": {"before": "Ti to 2 Si and 3 Ti; I to 1 Ti (×3); I to 1 Si and 2 Ti; Si to 2 Si and 3 Ti", "top": "Ti to 2 Si and 3 Ti; I to 1 Ti (×3); I to 1 Si and 2 Ti; Si to 1 Si and 3 Ti", "after": "Ti to 2 Si and 3 Ti; I to 1 Ti (×3); I to 2 Ti; Si to 1 Si and 3 Ti"}, "top_above_the_minimum_before_it_eV": {"our DFT code": 0.124, "VASP": 0.125, "difference": "0.001 eV, 0.8% of their mean size"}, "top_above_the_minimum_after_it_eV": {"our DFT code": 0.491, "VASP": 0.501, "difference": "0.010 eV, 2.0% of their mean size"}, "run_times": ["r²SCAN+rVV10 single point on a slab in our DFT code, with a search for lower electronic states, 3 runs (70 atoms): 114 to 214 s each on 16 vCPUs (AMD EPYC, Intel Xeon)."]}